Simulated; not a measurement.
{"series": "O replaced by 2 F, on bare monoclinic ZrO₂(-111)", "what_changes": "the coverage", "about": "These values are gathered from the members' own records, and the series may have further members that aren't given here. A pair of members is compared in the methods that have both. The methods disagree on it if two put it in opposite orders, each by more than any stated margin, and it's otherwise too close to tell if one is within that margin. Signs are counted likewise. A percentage is null where the mean size is within the margin. Agreement between methods doesn't show that they're right.", "quantities": [{"quantity": "the mean energy of O(surface) + 2 HF(g) → 2 F(surface) + H₂O(g), in eV", "methods_and_checks": ["r²SCAN+rVV10, on the lowest structures that a search on learned potentials and DFT's relaxations found. A mean or a change counts from the starting surface. RPBE, rev-vdW-DF2 and HSE06 are single points on the r²SCAN+rVV10 structures and lattice, and of those only rev-vdW-DF2 has dispersion. The cell keeps the untreated lattice, so a modified layer can be strained. Energies have no zero-point, thermal or spin–orbit terms, and none is a barrier. These values haven't been checked against measurements."], "members": [{"member": "0.8 per nm², or 1/3 for each (1×1) cell of the unreconstructed face", "note": "The added atoms lie on the surface, and break none of its back bonds.", "r²SCAN+rVV10": -2.67, "RPBE": -1.88, "rev-vdW-DF2": -2.36, "HSE06": -2.28}, {"member": "1.5 per nm², or 2/3 for each (1×1) cell of the unreconstructed face", "note": "The added atoms lie on the surface, and break none of its back bonds.", "r²SCAN+rVV10": -2.6, "RPBE": -1.82, "rev-vdW-DF2": -2.29, "HSE06": -2.22}, {"member": "3.0 per nm², or 4/3 for each (1×1) cell of the unreconstructed face", "note": "The added atoms lie on the surface, and break none of its back bonds.", "r²SCAN+rVV10": -2.36, "RPBE": -1.65, "rev-vdW-DF2": -2.07, "HSE06": -2.05}, {"member": "5.3 per nm², or 7/3 for each (1×1) cell of the unreconstructed face", "note": "Back bonds broken in the cell, besides those of the atoms that were exchanged: 0. Added atoms that lie beneath a neighbour: 2.", "r²SCAN+rVV10": -2.06, "RPBE": -1.47, "rev-vdW-DF2": -1.8, "HSE06": -1.79}, {"member": "6.8 per nm², or 3 for each (1×1) cell of the unreconstructed face", "note": "Back bonds broken in the cell, besides those of the atoms that were exchanged: 0. Added atoms that lie beneath a neighbour: 5.", "r²SCAN+rVV10": -1.93, "RPBE": -1.32, "rev-vdW-DF2": -1.66, "HSE06": -1.63}, {"member": "10.5 per nm², or 14/3 for each (1×1) cell of the unreconstructed face", "note": "Back bonds broken in the cell, besides those of the atoms that were exchanged: 3. Added atoms that lie beneath a neighbour: 11. Atoms other than H, N, O, S and halogens that lie over 1.2 Å from the starting places that they best match: 2 Zr (up to 2.3 Å; 1 lifted by over 1.5 Å, and at most 2.2).", "r²SCAN+rVV10": -1.71, "RPBE": -1.17, "rev-vdW-DF2": -1.46, "HSE06": -1.43}], "agreement": {"margin": 0.03, "all methods": {"on_each_member's_sign": {"agree": 6, "disagree": 0}, "on_each_pair's_order": {"agree": 15, "disagree": 0}}, "RPBE against r²SCAN+rVV10": {"on_each_member's_sign": {"agree": 6, "disagree": 0}, "on_each_pair's_order": {"agree": 15, "disagree": 0}, "mean_difference": 0.67, "mean_absolute_difference_as_percent_of_the_mean_size": 30.2, "mean_absolute_difference_in_changes_between_members_as_percent_of_their_mean_size": 27.0}, "rev-vdW-DF2 against r²SCAN+rVV10": {"on_each_member's_sign": {"agree": 6, "disagree": 0}, "on_each_pair's_order": {"agree": 15, "disagree": 0}, "mean_difference": 0.282, "mean_absolute_difference_as_percent_of_the_mean_size": 12.7, "mean_absolute_difference_in_changes_between_members_as_percent_of_their_mean_size": 6.6}, "HSE06 against r²SCAN+rVV10": {"on_each_member's_sign": {"agree": 6, "disagree": 0}, "on_each_pair's_order": {"agree": 15, "disagree": 0}, "mean_difference": 0.322, "mean_absolute_difference_as_percent_of_the_mean_size": 14.5, "mean_absolute_difference_in_changes_between_members_as_percent_of_their_mean_size": 12.8}}}, {"quantity": "the rise of the vacuum level over the slab's inside, in eV", "methods_and_checks": [{"for": ["0.8 per nm², or 1/3 for each (1×1) cell of the unreconstructed face", "1.5 per nm², or 2/3 for each (1×1) cell of the unreconstructed face", "3.0 per nm², or 4/3 for each (1×1) cell of the unreconstructed face"], "about": "r²SCAN+rVV10, on the lowest structures that a search on learned potentials and DFT's relaxations found. A mean or a change counts from the starting surface. RPBE, rev-vdW-DF2 and HSE06 are single points on the r²SCAN+rVV10 structures and lattice, and of those only rev-vdW-DF2 has dispersion. The cell keeps the untreated lattice, so a modified layer can be strained. Energies have no zero-point, thermal or spin–orbit terms, and none is a barrier. These values haven't been checked against measurements."}, {"for": ["5.3 per nm², or 7/3 for each (1×1) cell of the unreconstructed face", "6.8 per nm², or 3 for each (1×1) cell of the unreconstructed face", "10.5 per nm², or 14/3 for each (1×1) cell of the unreconstructed face"], "about": "r²SCAN+rVV10, on the lowest structures that a search on learned potentials and DFT's relaxations found. A mean or a change counts from the starting surface. RPBE, rev-vdW-DF2 and HSE06 are single points on the r²SCAN+rVV10 structures and lattice, and of those only rev-vdW-DF2 has dispersion. The cell keeps the untreated lattice, so a modified layer can be strained. Energies have no zero-point, thermal or spin–orbit terms, and none is a barrier. These values haven't been checked against measurements. A rebuilt layer's shift of levels depends on the structure that its search ended in, which all the methods share. In 76 such layers a second search moved it by a mean 22% (0.24 eV) in r²SCAN+rVV10, and by up to 2 eV, with a change of sign. It moved 78 plain overlayers' shifts by a mean 4%, and seven of those by 0.05 to 0.5 eV."}], "members": [{"member": "0.8 per nm², or 1/3 for each (1×1) cell of the unreconstructed face", "r²SCAN+rVV10": 0.07, "RPBE": 0.08, "rev-vdW-DF2": 0.07, "HSE06": 0.07}, {"member": "1.5 per nm², or 2/3 for each (1×1) cell of the unreconstructed face", "r²SCAN+rVV10": 0.13, "RPBE": 0.15, "rev-vdW-DF2": 0.14, "HSE06": 0.14}, {"member": "3.0 per nm², or 4/3 for each (1×1) cell of the unreconstructed face", "r²SCAN+rVV10": 0.56, "RPBE": 0.57, "rev-vdW-DF2": 0.54, "HSE06": 0.59}, {"member": "5.3 per nm², or 7/3 for each (1×1) cell of the unreconstructed face", "r²SCAN+rVV10": 1.85, "RPBE": 1.78, "rev-vdW-DF2": 1.74, "HSE06": 1.98}, {"member": "6.8 per nm², or 3 for each (1×1) cell of the unreconstructed face", "r²SCAN+rVV10": 2.2, "RPBE": 2.11, "rev-vdW-DF2": 2.07, "HSE06": 2.37}, {"member": "10.5 per nm², or 14/3 for each (1×1) cell of the unreconstructed face", "r²SCAN+rVV10": 2.01, "RPBE": 1.93, "rev-vdW-DF2": 1.87, "HSE06": 2.18}], "agreement": {"margin": 0.03, "all methods": {"on_each_member's_sign": {"agree": 6, "disagree": 0}, "on_each_pair's_order": {"agree": 15, "disagree": 0}}, "RPBE against r²SCAN+rVV10": {"on_each_member's_sign": {"agree": 6, "disagree": 0}, "on_each_pair's_order": {"agree": 15, "disagree": 0}, "mean_difference": -0.0333, "mean_absolute_difference_as_percent_of_the_mean_size": 4.1, "mean_absolute_difference_in_changes_between_members_as_percent_of_their_mean_size": 5.1}, "rev-vdW-DF2 against r²SCAN+rVV10": {"on_each_member's_sign": {"agree": 6, "disagree": 0}, "on_each_pair's_order": {"agree": 15, "disagree": 0}, "mean_difference": -0.065, "mean_absolute_difference_as_percent_of_the_mean_size": 6.0, "mean_absolute_difference_in_changes_between_members_as_percent_of_their_mean_size": 7.0}, "HSE06 against r²SCAN+rVV10": {"on_each_member's_sign": {"agree": 6, "disagree": 0}, "on_each_pair's_order": {"agree": 15, "disagree": 0}, "mean_difference": 0.085, "mean_absolute_difference_as_percent_of_the_mean_size": 7.5, "mean_absolute_difference_in_changes_between_members_as_percent_of_their_mean_size": 8.1}}}, {"quantity": "the energy to take off ZrF₄(g), in eV", "methods_and_checks": ["r²SCAN+rVV10. Each value is one local removal from the lowest structure that a search found, with ligands from within 5 Å. What stays behind was only relaxed, so a value is an upper bound, and can jump by several eV between members with the atom that was within reach and how well its hole heals. All the methods share those structures, so their agreement doesn't make such a jump a trend in etching. None has been checked against a measurement. RPBE, rev-vdW-DF2 and HSE06 are single points on the r²SCAN+rVV10 structures and lattice, and of those only rev-vdW-DF2 has dispersion. The cell keeps the untreated lattice, so a modified layer can be strained. Energies have no zero-point, thermal or spin–orbit terms, and none is a barrier."], "members": [{"member": "1.5 per nm², or 2/3 for each (1×1) cell of the unreconstructed face", "note": "Bonds cut: 6 Zr–O and 6 Zr–F. It had none of its 4 ligands, and took 4 from other atoms.", "r²SCAN+rVV10": 7.96, "RPBE": 4.02, "rev-vdW-DF2": 6.83, "HSE06": 6.38}, {"member": "3.0 per nm², or 4/3 for each (1×1) cell of the unreconstructed face", "note": "Bonds cut: 6 Zr–O and 6 Zr–F. It had 1 of its 4 ligands, and took 3 from other atoms.", "r²SCAN+rVV10": 6.65, "RPBE": 2.82, "rev-vdW-DF2": 5.56, "HSE06": 5.03}, {"member": "5.3 per nm², or 7/3 for each (1×1) cell of the unreconstructed face", "note": "Bonds cut: 5 Zr–O and 7 Zr–F. It had 2 of its 4 ligands, but by the net change it left 1 of those behind, and took 3 from other atoms.", "r²SCAN+rVV10": 4.7, "RPBE": 1.83, "rev-vdW-DF2": 3.83, "HSE06": 3.54}, {"member": "6.8 per nm², or 3 for each (1×1) cell of the unreconstructed face", "note": "Bonds cut: 4 Zr–O and 6 Zr–F. It had 4 of its 4 ligands already.", "r²SCAN+rVV10": 4.0, "RPBE": 0.45, "rev-vdW-DF2": 3.03, "HSE06": 2.32}, {"member": "10.5 per nm², or 14/3 for each (1×1) cell of the unreconstructed face", "note": "Bonds cut: 6 Zr–F. It had 4 of its 4 ligands already.", "r²SCAN+rVV10": 2.61, "RPBE": 0.05, "rev-vdW-DF2": 1.85, "HSE06": 1.36}], "agreement": {"margin": 0.03, "all methods": {"on_each_member's_sign": {"agree": 5, "disagree": 0}, "on_each_pair's_order": {"agree": 10, "disagree": 0}}, "RPBE against r²SCAN+rVV10": {"on_each_member's_sign": {"agree": 5, "disagree": 0}, "on_each_pair's_order": {"agree": 10, "disagree": 0}, "mean_difference": -3.35, "mean_absolute_difference_as_percent_of_the_mean_size": 64.6, "mean_absolute_difference_in_changes_between_members_as_percent_of_their_mean_size": 27.9}, "rev-vdW-DF2 against r²SCAN+rVV10": {"on_each_member's_sign": {"agree": 5, "disagree": 0}, "on_each_pair's_order": {"agree": 10, "disagree": 0}, "mean_difference": -0.964, "mean_absolute_difference_as_percent_of_the_mean_size": 18.6, "mean_absolute_difference_in_changes_between_members_as_percent_of_their_mean_size": 7.2}, "HSE06 against r²SCAN+rVV10": {"on_each_member's_sign": {"agree": 5, "disagree": 0}, "on_each_pair's_order": {"agree": 10, "disagree": 0}, "mean_difference": -1.46, "mean_absolute_difference_as_percent_of_the_mean_size": 28.1, "mean_absolute_difference_in_changes_between_members_as_percent_of_their_mean_size": 10.6}}}]}